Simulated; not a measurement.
{"formula": "CrP4", "space_group": "Cc", "property": "orbital make-up of the electronic states", "method": {"name": "r²SCAN, with Löwdin's projections of the states", "program": "our DFT code", "known_error": "In our tests on 61 crystals, our DFT code and VASP agreed within 0.05 eV on a centre and 1 point on a share nine times in ten, but another choice of orbitals often changes a share by 10 to 60% of itself, and typically moves a centre by 0.1 eV, or by 0.3 for an early metal's d and 0.7 for a metal's p."}, "notes": ["Our DFT code projects the states on free atoms' orbitals, made orthogonal by Löwdin's method, and our own script averages over energy, so counts and shares are approximate.", "A shell's centre is the mean energy of the middle 80% of its filled states, over all its element's atoms, and its marks are the means around their 10% and 90% points. Its count includes its share of the bonds, so a formally empty shell has one too.", "Energies are from the Fermi level, and states are counted down to −17 eV. A shell may have gaps between its marks, so its centre is a mean and needn't be a level. Weight in a distant band can pull a mark far out, and the centre too.", "Densities of states are of both spins, and are converged to about 5%, except beside narrow peaks and in dips. Those at the Fermi level are averaged over about 0.1 eV, so beside a steep edge they take in its tail.", "The rest of the states lies in shells that aren't named, such as most elements' outer s, or in no orbital, as between the atoms. Most metals' empty p shells aren't projected on, so their neighbours' counts and shares take in part of that weight.", "The remaining notes are on the crystal's structure and ground state.", "r²SCAN can give a metal moments that are too large, or that the real one lacks, and can choose the wrong order."], "structure": {"cell": {"a": 5.193, "b": 10.81, "c": 11.2, "beta": 93.15}, "sites": [["Cr", "4a", 0, 0.1013, 0], ["Cr", "4a", 0.2371, 0.2396, 0.2361], ["P", "4a", 0.0404, 0.1019, 0.7888], ["P", "4a", 0.0474, 0.4092, 0.7686], ["P", "4a", 0.1888, 0.4444, 0.9603], ["P", "4a", 0.1911, 0.2436, 0.4502], ["P", "4a", 0.3048, 0.0595, 0.5301], ["P", "4a", 0.312, 0.2568, 0.0301], ["P", "4a", 0.4307, 0.1084, 0.7186], ["P", "4a", 0.4394, 0.4189, 0.7069]], "relaxed_in": "r²SCAN", "starting_structure": "a guess, made by putting other elements into another crystal's structure, and relaxing or resizing it with learned potentials"}, "values": {"filled_shells": {"Cr 3d": {"electrons_per_atom": 5.3, "centre_eV": -2.38, "lower_mark_eV": -5.7, "upper_mark_eV": -0.7}, "P 3p": {"electrons_per_atom": 3.4, "centre_eV": -4.94, "lower_mark_eV": -10.6, "upper_mark_eV": -2.0}}, "states_at_the_fermi_level_per_eV_per_atom": 0.24, "mean_states_per_eV_per_atom_in_ranges_from_the_fermi_level": {"−1.5 to 0 eV": 0.36, "−0.3 to 0 eV": 0.21, "0 to 0.3 eV": 0.17, "0 to 1.5 eV": 0.36}, "shares_at_the_fermi_level_percent": {"Cr 3d": 64, "P 3p": 27, "the rest": 9}, "states_at_the_fermi_level_per_eV_per_atom_of_its_element": {"Cr 3d": 0.78, "P 3p": 0.083}}, "ground_state": {"method": "r²SCAN", "program": "our DFT code", "energy_above_hull_meV_per_atom": 0, "magnetic_order": "antiferromagnetic"}, "notes_on_the_results": {"notes": ["Within 1.5 eV of the Fermi level the density of states, per eV and atom and averaged over about 0.1 eV, is highest (0.71) at +1.35 eV. Within 1.5 eV of the Fermi level it is lowest (0.11) at +0.35 eV."]}, "run_times": {"this_property": ["Our DFT code, r²SCAN single point with density of states (20 atoms, 256 k-points, 1,176-point k-mesh for the density of states, spin-polarised): 9.4 min on 16 vCPUs (AMD EPYC)."]}}